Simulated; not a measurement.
{"series": "Paramagnetic pairs with S on a site of C in 4H-SiC, at the charge 0", "what_changes": "its partner (a small v is a vacancy)", "about": "These values are gathered from the members' own records, and the series may have further members that aren't given here. A pair of members is compared in the methods that have both. The methods disagree on it if two put it in opposite orders, each by more than any stated margin, and it's otherwise too close to tell if one is within that margin. Signs are counted likewise. A percentage is null where the mean size is within the margin. Agreement between methods doesn't show that they're right.", "quantities": [{"quantity": "the principal hyperfine coupling of ¹³C, for the shell and along the axis where it's largest in HSE06, in MHz", "methods_and_checks": ["These are calculated by DFT in VASP, in HSE06, a dielectric-dependent PBE0, r²SCAN and PBEsol, all at HSE06's static structure, with no spin–orbit coupling. Even in the hybrids, a small isotropic part can be off by tens of per cent or more for that reason, as each record's tests on radicals show. Each cell has one k-point. For the same spin density a coupling goes as 1/S. Against measured couplings, HSE06's median error in size was 7% for nuclei other than transition-metal guests' own, which passed our check, and 39% for those, which missed it: d³ and d⁵ ions were too small, and the d⁷ and d⁸ ions of Co, Ni and Cu too large."], "members": [{"member": "B_C, S = 1/2", "note": "on the hexagonal site of C and the quasi-cubic site of C; its spin is spread widely. In PBEsol this coupling differs between the one k-point and a mesh by 10% of the larger.", "HSE06": 39.6, "DD-PBE0": 38.4, "r²SCAN": 42.6, "PBEsol": 34.4}, {"member": "B_Si, S = 1/2", "note": "on the hexagonal site of C and the hexagonal site of Si; its one k-point may be rough; its spin is spread widely. In PBEsol this coupling differs between the one k-point and a mesh by 45% of the larger.", "HSE06": 39.3}, {"member": "F_i, S = 1/2", "note": "on the hexagonal site of C; its spin is spread widely", "HSE06": 50.1, "DD-PBE0": 48.0, "r²SCAN": 53.4, "PBEsol": 41.9}, {"member": "Ga_Si, S = 1/2", "note": "on the hexagonal site of C and the hexagonal site of Si; its one k-point may be rough; its spin is spread widely; perhaps not the lowest state. In PBEsol this coupling differs between the one k-point and a mesh by 45% of the larger.", "HSE06": 42.3}, {"member": "N_C, S = 1/2", "note": "on the hexagonal site of C and the quasi-cubic site of C; its spin is spread widely. In PBEsol this coupling differs between the one k-point and a mesh by 39% of the larger.", "HSE06": 48.9, "DD-PBE0": 49.5, "r²SCAN": 51.6, "PBEsol": 50.7}, {"member": "N_i, S = 1/2", "note": "on the hexagonal site of C; never the lowest charge. In PBEsol this coupling differs between the one k-point and a mesh by 22% of the larger.", "HSE06": 67.8, "DD-PBE0": 65.7, "r²SCAN": 70.2, "PBEsol": 58.6}, {"member": "Ti_Si, S = 1", "note": "on the quasi-cubic site of C and the quasi-cubic site of Si; the PAW file's error in its metal's a is large", "HSE06": -9.0, "DD-PBE0": -8.57, "r²SCAN": -6.99, "PBEsol": -7.51}, {"member": "V_Si, S = 3/2", "note": "on the quasi-cubic site of C and the quasi-cubic site of Si. In PBEsol this coupling differs between the one k-point and a mesh by 12% of the larger.", "HSE06": -11.2, "DD-PBE0": -9.36, "r²SCAN": -8.47, "PBEsol": -6.11}, {"member": "v_Si, S = 1", "note": "on the hexagonal site of C and the hexagonal site of Si; another state is close", "HSE06": 106.0, "DD-PBE0": 98.1, "r²SCAN": 124.0, "PBEsol": 83.5}]}, {"quantity": "the principal hyperfine coupling of ²⁹Si, for the shell and along the axis where it's largest in HSE06, in MHz", "methods_and_checks": ["These are calculated by DFT in VASP, in HSE06, a dielectric-dependent PBE0, r²SCAN and PBEsol, all at HSE06's static structure, with no spin–orbit coupling. Even in the hybrids, a small isotropic part can be off by tens of per cent or more for that reason, as each record's tests on radicals show. Each cell has one k-point. For the same spin density a coupling goes as 1/S. Against measured couplings, HSE06's median error in size was 7% for nuclei other than transition-metal guests' own, which passed our check, and 39% for those, which missed it: d³ and d⁵ ions were too small, and the d⁷ and d⁸ ions of Co, Ni and Cu too large."], "members": [{"member": "B_C, S = 1/2", "note": "on the hexagonal site of C and the quasi-cubic site of C; its spin is spread widely", "HSE06": -101.0, "DD-PBE0": -91.9, "r²SCAN": -111.0, "PBEsol": -75.3}, {"member": "B_Si, S = 1/2", "note": "on the hexagonal site of C and the hexagonal site of Si; its one k-point may be rough; its spin is spread widely. In PBEsol this coupling differs between the one k-point and a mesh by 26% of the larger.", "HSE06": -54.9}, {"member": "F_i, S = 1/2", "note": "on the hexagonal site of C; its spin is spread widely", "HSE06": -83.4, "DD-PBE0": -75.9, "r²SCAN": -93.5, "PBEsol": -62.6}, {"member": "Ga_Si, S = 1/2", "note": "on the hexagonal site of C and the hexagonal site of Si; its one k-point may be rough; its spin is spread widely; perhaps not the lowest state. In PBEsol this coupling differs between the one k-point and a mesh by 32% of the larger.", "HSE06": -52.9}, {"member": "N_C, S = 1/2", "note": "on the hexagonal site of C and the quasi-cubic site of C; its spin is spread widely. In PBEsol this coupling differs between the one k-point and a mesh by 12% of the larger.", "HSE06": -117.0, "DD-PBE0": -111.0, "r²SCAN": -126.0, "PBEsol": -101.0}, {"member": "N_i, S = 1/2", "note": "on the hexagonal site of C; never the lowest charge. In PBEsol this coupling differs between the one k-point and a mesh by 20% of the larger.", "HSE06": -168.0, "DD-PBE0": -157.0, "r²SCAN": -172.0, "PBEsol": -134.0}, {"member": "Ti_Si, S = 1", "note": "on the quasi-cubic site of C and the quasi-cubic site of Si; the PAW file's error in its metal's a is large", "HSE06": -27.2, "DD-PBE0": -28.3, "r²SCAN": -31.5, "PBEsol": -26.3}, {"member": "V_Si, S = 3/2", "note": "on the quasi-cubic site of C and the quasi-cubic site of Si. In PBEsol this coupling differs between the one k-point and a mesh by 14% of the larger.", "HSE06": -27.4, "DD-PBE0": -28.6, "r²SCAN": -29.6, "PBEsol": -28.3}, {"member": "v_Si, S = 1", "note": "on the hexagonal site of C and the hexagonal site of Si; another state is close. In PBEsol this coupling differs between the one k-point and a mesh by 16% of the larger.", "HSE06": 14.5, "DD-PBE0": 12.9, "r²SCAN": 13.8, "PBEsol": 9.91}]}]}